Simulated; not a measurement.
{"material": "amorphous Si₈₁La₁₉ oxynitride with 29% N", "family": "silicate, aluminate and oxynitride glasses", "design": {"Al": 0, "Mg": 0, "Sr": 0, "La": 19, "Y": 0, "Sc": 0, "Ta": 0, "Ti": 0, "nitrogen": 29}, "nominal_atomic_percent": {"Si": 30.41, "La": 7.13, "O": 44.35, "N": 18.11}, "method": "One small cell of this glass, which a learned potential quenched from the melt. r²SCAN in the DFT code relaxed the atoms without spin, in a cell whose volume the potential had set, and HSE06 was run on the result. A gap lies between a cell's highest filled and lowest empty levels at Γ, so tail and defect states count. The formation energy is from the elements' crystals and O₂ and N₂ molecules, with no correction. The quench is many orders of magnitude faster than any real melt's, and the glass has no hydrogen or pores, so a deposited film may be denser or lighter. This composition may crystallise, unmix or lose nitrogen when it is really melted.", "check_against_measurements": "None of these values has been checked against measurements.", "atoms_in_the_cell": {"La": 6, "N": 14, "O": 36, "Si": 24}, "shows_crystalline_order": false, "formation_energy_ev_per_atom": -2.494, "r2scan_gap_ev": 3.441, "hse06_gap_ev": 4.471, "relaxation": {"converged": true, "steps": 7, "energy_change_ev": -0.169, "largest_force_left_ev_per_angstrom": 0.041}, "structure_from_the_learned_potential": {"cubic_cell_side_angstrom": 10.315, "positions_angstrom": {"La": [[7.31, 8.307, 0.521], [0.515, 2.208, 8.641], [5.943, 8.839, 4.086], [3.714, 5.304, 5.0], [10.248, 3.292, 4.028], [6.828, 2.341, 6.6]], "N": [[4.117, 4.758, 1.665], [2.508, 5.134, 7.238], [8.411, 8.022, 8.583], [2.99, 10.162, 1.644], [3.426, 8.931, 7.274], [6.762, 3.576, 0.704], [9.885, 6.053, 7.037], [7.092, 4.926, 6.603], [9.549, 3.916, 10.067], [5.717, 2.578, 2.68], [2.177, 0.346, 8.65], [4.972, 4.0, 8.384], [2.892, 3.341, 9.662], [4.891, 1.595, 0.297]], "O": [[3.013, 7.39, 1.375], [1.056, 0.734, 3.333], [0.852, 8.125, 8.164], [4.882, 3.246, 5.144], [7.494, 0.911, 0.928], [9.582, 9.469, 4.488], [7.279, 5.328, 9.239], [9.184, 1.659, 5.398], [4.837, 7.213, 5.588], [9.337, 2.235, 2.285], [6.059, 8.937, 7.191], [10.153, 6.542, 9.972], [9.251, 5.487, 1.999], [5.578, 6.9, 0.786], [4.564, 9.498, 9.665], [3.397, 5.965, 9.691], [6.62, 5.202, 2.962], [4.597, 1.334, 8.027], [7.847, 7.526, 5.962], [1.169, 8.496, 2.841], [7.697, 2.678, 8.634], [9.914, 0.978, 10.185], [5.262, 6.612, 7.998], [0.65, 10.217, 6.575], [1.349, 5.121, 4.912], [3.75, 8.403, 3.638], [9.369, 9.878, 1.948], [3.505, 1.374, 3.888], [5.94, 0.84, 4.795], [1.367, 4.846, 1.177], [8.712, 5.526, 4.512], [5.642, 9.659, 1.748], [2.281, 2.606, 1.983], [7.711, 7.536, 2.823], [0.351, 3.492, 6.605], [8.263, 10.049, 6.715]], "Si": [[9.88, 7.152, 8.446], [3.776, 10.224, 8.404], [5.784, 4.192, 1.988], [6.202, 5.242, 8.01], [2.689, 3.881, 1.021], [7.905, 3.861, 9.747], [3.358, 4.753, 8.619], [0.132, 9.675, 3.138], [4.781, 7.879, 7.062], [4.488, 10.278, 0.788], [8.081, 5.988, 3.042], [0.95, 5.017, 6.546], [4.43, 2.523, 9.213], [1.685, 9.396, 7.629], [5.008, 1.991, 4.106], [10.162, 5.193, 0.607], [2.501, 1.13, 2.648], [2.755, 8.578, 2.413], [6.317, 1.998, 1.163], [9.117, 1.059, 1.233], [8.364, 5.941, 6.119], [9.549, 0.142, 5.784], [4.092, 6.34, 0.795], [7.675, 8.594, 7.213]]}}, "structure_relaxed_by_dft": {"cubic_cell_side_angstrom": 10.315, "positions_angstrom": {"La": [[7.352, 8.282, 0.507], [0.534, 2.236, 8.66], [5.907, 8.821, 4.059], [3.745, 5.208, 5.211], [10.284, 3.25, 4.061], [6.907, 2.328, 6.563]], "N": [[4.12, 4.794, 1.652], [2.42, 5.071, 7.308], [8.404, 8.008, 8.565], [3.021, 10.201, 1.639], [3.414, 8.932, 7.309], [6.774, 3.622, 0.724], [9.847, 6.024, 7.037], [7.056, 4.902, 6.584], [9.536, 3.934, 10.018], [5.731, 2.618, 2.708], [2.126, 0.32, 8.69], [4.943, 4.025, 8.39], [2.905, 3.339, 9.691], [4.939, 1.612, 0.304]], "O": [[3.064, 7.436, 1.342], [1.089, 0.748, 3.335], [0.862, 8.072, 8.126], [4.942, 3.185, 5.205], [7.502, 0.944, 0.959], [9.66, 9.442, 4.485], [7.278, 5.336, 9.209], [9.166, 1.616, 5.389], [4.808, 7.229, 5.586], [9.362, 2.263, 2.288], [6.057, 8.928, 7.204], [10.14, 6.554, 9.97], [9.227, 5.495, 1.965], [5.622, 6.873, 0.742], [4.551, 9.516, 9.67], [3.388, 5.991, 9.688], [6.612, 5.241, 2.969], [4.528, 1.356, 8.05], [7.797, 7.485, 5.935], [1.194, 8.508, 2.789], [7.629, 2.686, 8.637], [9.873, 0.98, 10.168], [5.254, 6.605, 7.981], [0.634, 10.206, 6.6], [1.391, 5.106, 4.939], [3.738, 8.466, 3.636], [9.395, 9.908, 1.95], [3.512, 1.419, 3.904], [5.95, 0.8, 4.745], [1.361, 4.845, 1.148], [8.716, 5.491, 4.505], [5.656, 9.642, 1.729], [2.306, 2.626, 1.996], [7.744, 7.54, 2.818], [0.26, 3.488, 6.543], [8.255, 9.994, 6.658]], "Si": [[9.867, 7.133, 8.43], [3.726, 10.234, 8.422], [5.783, 4.224, 2.001], [6.188, 5.235, 8.003], [2.696, 3.897, 1.037], [7.887, 3.88, 9.732], [3.332, 4.75, 8.658], [0.165, 9.688, 3.124], [4.766, 7.886, 7.06], [4.518, 10.302, 0.785], [8.092, 5.987, 3.04], [0.898, 4.99, 6.539], [4.447, 2.54, 9.23], [1.66, 9.382, 7.656], [5.032, 1.983, 4.119], [10.147, 5.19, 0.583], [2.532, 1.151, 2.652], [2.778, 8.614, 2.386], [6.34, 2.045, 1.192], [9.123, 1.084, 1.237], [8.334, 5.91, 6.105], [9.56, 0.106, 5.775], [4.119, 6.357, 0.776], [7.665, 8.556, 7.187]]}}, "run_times": ["a learned potential's quench at 7 K/ps in LAMMPS, 4 melts to a run, 4 runs (400 to 402 atoms): 4,131 to 5,587 s each on 4 vCPUs (AMD EPYC).", "a learned potential's quench of 6 small cells in LAMMPS (80 atoms): 349 s on 4 vCPUs (AMD EPYC).", "r²SCAN relaxation, 6 runs (77 to 80 atoms): 33 to 83 s each on 16 vCPUs (AMD EPYC, Intel Xeon).", "r²SCAN single point, 6 runs (77 to 80 atoms): 5 to 10 s each on 16 vCPUs (AMD EPYC).", "HSE06 single point, 6 runs (77 to 80 atoms): 12 to 23 s each on 16 vCPUs (AMD EPYC, Intel Xeon)."]}